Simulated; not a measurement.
{"series": "Paramagnetic pairs with Al on a site of Si in hafnon, HfSiO₄, at the charge -1", "what_changes": "its partner (a small v is a vacancy)", "about": "These values are gathered from the members' own records, and the series may have further members that aren't given here. A pair of members is compared in the methods that have both. The methods disagree on it if two put it in opposite orders, each by more than any stated margin, and it's otherwise too close to tell if one is within that margin. Signs are counted likewise. A percentage is null where the mean size is within the margin. Agreement between methods doesn't show that they're right.", "quantities": [{"quantity": "the principal hyperfine coupling of ¹⁷⁷Hf, for the shell and along the axis where it's largest in HSE06, in MHz", "methods_and_checks": ["These are calculated by DFT in VASP, in HSE06, a dielectric-dependent PBE0, r²SCAN and PBEsol, all at HSE06's static structure, with no spin–orbit coupling. Even in the hybrids, a small isotropic part can be off by tens of per cent or more for that reason, as each record's tests on radicals show. Each cell has one k-point. For the same spin density a coupling goes as 1/S. Against measured couplings, HSE06's median error in size was 7% for nuclei other than transition-metal guests' own, which passed our check, and 39% for those, which missed it: d³ and d⁵ ions were too small, and the d⁷ and d⁸ ions of Co, Ni and Cu too large."], "members": [{"member": "Al_Si, S = 1/2", "note": "never the lowest charge", "HSE06": -16.9, "DD-PBE0": -17.1, "r²SCAN": -15.4, "PBEsol": -11.8}, {"member": "B_Si, S = 1/2", "HSE06": -12.6, "DD-PBE0": -12.7, "r²SCAN": -12.4, "PBEsol": -10.1}, {"member": "F_O, S = 1/2", "note": "never the lowest charge", "HSE06": -185.0, "DD-PBE0": -189.0, "r²SCAN": -161.0}, {"member": "H_i, S = 1/2", "note": "never the lowest charge", "HSE06": 13.3, "DD-PBE0": 13.2, "r²SCAN": 13.6, "PBEsol": 16.1}, {"member": "La_Hf, S = 1/2", "HSE06": -19.6, "DD-PBE0": -19.9, "r²SCAN": -18.4, "PBEsol": -14.6}, {"member": "P_Si, S = 1/2", "note": "never the lowest charge", "HSE06": -7.17, "DD-PBE0": -7.11, "r²SCAN": -8.96, "PBEsol": -7.49}, {"member": "Y_Hf, S = 1/2", "HSE06": -14.6, "DD-PBE0": -14.6, "r²SCAN": -13.9, "PBEsol": -11.1}]}, {"quantity": "the principal hyperfine coupling of ¹⁷O, for the shell and along the axis where it's largest in HSE06, in MHz", "methods_and_checks": ["These are calculated by DFT in VASP, in HSE06, a dielectric-dependent PBE0, r²SCAN and PBEsol, all at HSE06's static structure, with no spin–orbit coupling. Even in the hybrids, a small isotropic part can be off by tens of per cent or more for that reason, as each record's tests on radicals show. Each cell has one k-point. For the same spin density a coupling goes as 1/S. Against measured couplings, HSE06's median error in size was 7% for nuclei other than transition-metal guests' own, which passed our check, and 39% for those, which missed it: d³ and d⁵ ions were too small, and the d⁷ and d⁸ ions of Co, Ni and Cu too large."], "members": [{"member": "Al_Si, S = 1/2", "note": "never the lowest charge", "HSE06": -289.0, "DD-PBE0": -296.0, "r²SCAN": -262.0, "PBEsol": -151.0}, {"member": "B_Si, S = 1/2", "HSE06": -307.0, "DD-PBE0": -313.0, "r²SCAN": -313.0, "PBEsol": -189.0}, {"member": "F_O, S = 1/2", "note": "never the lowest charge", "HSE06": 10.9, "DD-PBE0": 10.7, "r²SCAN": 4.74, "PBEsol": 8.36}, {"member": "H_i, S = 1/2", "note": "never the lowest charge", "HSE06": -103.0, "DD-PBE0": -104.0, "r²SCAN": -110.0, "PBEsol": -93.6}, {"member": "La_Hf, S = 1/2", "HSE06": -265.0, "DD-PBE0": -270.0, "r²SCAN": -280.0, "PBEsol": -188.0}, {"member": "P_Si, S = 1/2", "note": "never the lowest charge", "HSE06": -206.0, "DD-PBE0": -208.0, "r²SCAN": -210.0, "PBEsol": -188.0}, {"member": "Y_Hf, S = 1/2", "HSE06": -298.0, "DD-PBE0": -303.0, "r²SCAN": -306.0, "PBEsol": -178.0}], "agreement": {"margin": 1.0, "all methods": {"on_each_member's_sign": {"agree": 7, "disagree": 0}, "on_each_pair's_order": {"agree": 14, "disagree": 4, "too_close_to_tell": 3}}, "DD-PBE0 against HSE06": {"on_each_member's_sign": {"agree": 7, "disagree": 0}, "on_each_pair's_order": {"agree": 21, "disagree": 0}, "mean_difference": -3.74, "mean_absolute_difference_as_percent_of_the_mean_size": 1.8, "mean_absolute_difference_in_changes_between_members_as_percent_of_their_mean_size": 2.3}, "r²SCAN against HSE06": {"on_each_member's_sign": {"agree": 7, "disagree": 0}, "on_each_pair's_order": {"agree": 20, "disagree": 1}, "mean_difference": -2.74, "mean_absolute_difference_as_percent_of_the_mean_size": 4.9, "mean_absolute_difference_in_changes_between_members_as_percent_of_their_mean_size": 9.5}, "PBEsol against HSE06": {"on_each_member's_sign": {"agree": 7, "disagree": 0}, "on_each_pair's_order": {"agree": 14, "disagree": 4, "too_close_to_tell": 3}, "mean_difference": 68.3, "mean_absolute_difference_as_percent_of_the_mean_size": 32.7, "mean_absolute_difference_in_changes_between_members_as_percent_of_their_mean_size": 52.1}}}, {"quantity": "the principal hyperfine coupling of ²⁹Si, for the shell and along the axis where it's largest in HSE06, in MHz", "methods_and_checks": ["These are calculated by DFT in VASP, in HSE06, a dielectric-dependent PBE0, r²SCAN and PBEsol, all at HSE06's static structure, with no spin–orbit coupling. Even in the hybrids, a small isotropic part can be off by tens of per cent or more for that reason, as each record's tests on radicals show. Each cell has one k-point. For the same spin density a coupling goes as 1/S. Against measured couplings, HSE06's median error in size was 7% for nuclei other than transition-metal guests' own, which passed our check, and 39% for those, which missed it: d³ and d⁵ ions were too small, and the d⁷ and d⁸ ions of Co, Ni and Cu too large."], "members": [{"member": "Al_Si, S = 1/2", "note": "never the lowest charge", "HSE06": 1.35, "DD-PBE0": 1.36, "r²SCAN": 1.25, "PBEsol": 0.83}, {"member": "B_Si, S = 1/2", "HSE06": 0.97, "DD-PBE0": 0.95, "r²SCAN": 1.0, "PBEsol": 0.7}, {"member": "F_O, S = 1/2", "note": "never the lowest charge", "HSE06": -2.78, "DD-PBE0": -2.57, "r²SCAN": -4.04, "PBEsol": -3.61}, {"member": "H_i, S = 1/2", "note": "never the lowest charge", "HSE06": 27.0, "DD-PBE0": 27.6, "r²SCAN": 26.1, "PBEsol": 17.6}, {"member": "La_Hf, S = 1/2", "HSE06": 6.98, "DD-PBE0": 6.85, "r²SCAN": 7.9, "PBEsol": 7.31}, {"member": "P_Si, S = 1/2", "note": "never the lowest charge", "HSE06": -2.08, "DD-PBE0": -2.02, "r²SCAN": -2.23, "PBEsol": -2.64}, {"member": "Y_Hf, S = 1/2", "HSE06": 1.59, "DD-PBE0": 1.63, "r²SCAN": 2.06, "PBEsol": 2.14}], "agreement": {"margin": 1.0, "all methods": {"on_each_member's_sign": {"agree": 5, "disagree": 0, "too_close_to_tell": 2}, "on_each_pair's_order": {"agree": 17, "disagree": 0, "too_close_to_tell": 4}}, "DD-PBE0 against HSE06": {"on_each_member's_sign": {"agree": 6, "disagree": 0, "too_close_to_tell": 1}, "on_each_pair's_order": {"agree": 17, "disagree": 0, "too_close_to_tell": 4}, "mean_difference": 0.11, "mean_absolute_difference_as_percent_of_the_mean_size": 2.5, "mean_absolute_difference_in_changes_between_members_as_percent_of_their_mean_size": 2.5}, "r²SCAN against HSE06": {"on_each_member's_sign": {"agree": 6, "disagree": 0, "too_close_to_tell": 1}, "on_each_pair's_order": {"agree": 17, "disagree": 0, "too_close_to_tell": 4}, "mean_difference": -0.141, "mean_absolute_difference_as_percent_of_the_mean_size": 9.0, "mean_absolute_difference_in_changes_between_members_as_percent_of_their_mean_size": 8.8}, "PBEsol against HSE06": {"on_each_member's_sign": {"agree": 5, "disagree": 0, "too_close_to_tell": 2}, "on_each_pair's_order": {"agree": 17, "disagree": 0, "too_close_to_tell": 4}, "mean_difference": -1.53, "mean_absolute_difference_as_percent_of_the_mean_size": 29.1, "mean_absolute_difference_in_changes_between_members_as_percent_of_their_mean_size": 30.0}}}]}